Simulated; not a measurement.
{"material": "Im-3m Ra(111) on C2/c SrSiO₃(10-1)", "family": "metals on semiconductors and insulators", "design": {"substrate": "SrSiO3", "film": "Ra", "fit": 1}, "method": "One abrupt interface between two stoichiometric slabs in vacuum, at 0 K, with the film strained to the substrate. Indices are on the axes of each space group's standard setting. Each crystal was relaxed beforehand in r²SCAN+rVV10 in VASP. The learned potential PET-MAD ranked its faces and endings, and with D3 chose the arrangement, and but for magnetic metals and some other magnets set the film's thinning and inner displacements and each slab's far face, which DFT holds as they are. r²SCAN+rVV10 in our DFT code (PAW, 480 eV, dipole correction) relaxed up to 6 Å on each side of the interface, and the same atoms of each slab alone, for up to three pairs of endings. The values are those of the pair with the highest work of separation less the cost of its two cuts, which is the potential's less what the bare slabs gain in DFT. Band edges are those of the unstrained bulk crystals in HSE06, plus any spin–orbit shift from r²SCAN in VASP, lined up by the atoms' potentials in each slab's middle, and followed to the interface along any field there.", "check_against_measurements": {"summary": "The barriers were compared with published measurements on 249 pairs, whatever face was measured and with a pair's two barriers related by its measured gap, and were 0.45 eV off for electrons and 0.53 for holes (root mean square), with the largest misses on wide gaps. Their differences between two substrates under one metal beat predicting none, though for electrons only narrowly without the gaps of over 5 eV, but those between two metals on one substrate didn't: they were 0.44 eV off against 0.38, though 70% of those measured at 0.2 eV or more had the right sign. The works were compared with those of 62 pairs, mostly from liquid drops on ceramics or glass and then raised by 28% (the median by which the solid metals' calculated surface energies exceed their liquids' measured surface tensions), and were 0.76 J/m² too high on average, most of all on nitrides, SiC and diamond, and their differences were worse than predicting none (1.04 against 0.54 J/m²). The dipole is unchecked. Where two metals' barriers were calculated to differ by 0.65 eV or more, the measured difference was typically a third of that, so a ranking of metals is the calculation's, and may not hold in real contacts. The 25 electron barriers that were calculated at 0.6 eV or less, with 1.5 eV or more for holes, were 0.5 eV too low on average. About a fifth of the library was added after this comparison: most of its magnets, ordered alloys and semimetals, every crystal of over 24 atoms, and those with Pr, Nd or a noble gas. Eleven electron barriers with those metals, seven of them Cr's, were then 0.77 eV off, or 0.43 without Cr on BN, which was 2.2 eV too low. Three more were stopped unfinished.", "properties": {"electron barrier": {"bar": "missed, with an error in a change of substrate of 0.63 eV, against a bar of 0.40 and 1.31 for predicting no change", "least_change_taken_as_resolved": "0.65 eV"}, "hole barrier": {"bar": "missed, with an error in a change of substrate of 0.80 eV, against a bar of 0.40 and 1.71 for predicting no change", "least_change_taken_as_resolved": "0.8 eV"}}, "failed": {"a barrier's change between two metals on one substrate": "an error of 0.44 eV, against a bar of 0.40 and 0.38 for predicting no change", "work of separation": "an error in a change of 1.04 J/m², against a bar of 0.45 and 0.54 for predicting no change"}}, "known_limit": "Against measurements of liquid metals on crystals with a gap, this method's works of separation did worse than predicting no change. They are those of ideal, clean faces, and can be many times the measured ones, above all on diamond, SiC and nitrides.", "warnings": ["Only those faces of SrSiO₃ that have small cells were tried, so it may have one of lower energy.", "Nothing tests how far the two crystals would react in time, or whether this interface could be grown. Other faces, endings or oxygen contents can give very different values."], "substrate": {"formula": "SrSiO3", "space_group": "C2/c", "lattice_lengths_A": [12.29, 7.119, 10.878], "face": "(10-1)", "cells_in_the_ending": 1, "outer_planes_before_relaxing": "O₂, Sr₂ at 1.0 Å, Si₂O₂ at 1.5 Å, O₄ at 1.7 Å", "on_the_relaxed_bare_face": "each element's outermost atom lies at a depth of 0.0 Å for O, 1.0 Å for Sr and 1.2 Å for Si", "hse06_gap_eV": 6.46, "r2scan_rvv10_gap_without_spin_orbit_coupling_eV": 5.24, "spin_orbit_coupling_included": true, "bare_ionisation_energy_eV": 8.01, "bare_electron_affinity_eV": 1.55}, "film": {"formula": "Ra", "space_group": "Im-3m", "lattice_lengths_A": [5.197, 5.197, 5.197], "face": "(111)", "cells_in_the_ending": 1, "outer_planes_before_relaxing": "Ra, Ra at 1.5 Å", "note": "The lattice lengths are the unstrained crystal's, and the bare levels the strained film's.", "bare_work_function_eV": 2.28}, "fit": "2 cells of Ra(111) on 1 of SrSiO₃(10-1), with [10-1] along [010], in 93.2 Å² and 136 atoms; the film is strained by +2.8% and −3.1% in the plane and +0.8% along its normal", "values": {"electron_barrier_eV": 0.67, "hole_barrier_eV": 5.79, "work_of_separation_J_per_m2": 0.79, "shortest_distance_across_A": 2.77, "interface_dipole_eV": 0.06}, "standard_errors": {}, "definitions": {"electron_barrier_eV": "The substrate's conduction edge less the Fermi level.", "hole_barrier_eV": "The Fermi level less the substrate's valence edge.", "work_of_separation_J_per_m2": "The energy to part the interface into two relaxed slabs, with the film still strained.", "shortest_distance_across_A": "The shortest distance between an atom of the substrate and one of the film.", "interface_dipole_eV": "How far joining raises the film's levels against the substrate's, from where a common vacuum level puts them."}, "search": ["the learned potential PET-MAD, with D3's dispersion, relaxed 32 placings, and has a work of separation of 0.89 J/m² for this one", "SrSiO₃ ends, before relaxing and in one cell of its face, in O₂, Sr₂ at 1.0 Å, Si₂O₂ at 1.5 Å, O₄ at 1.7 Å"], "other_endings": [], "bonding": "shortest distance across 2.77 Å (Ra–O, the film's atom first); contacts within 1.17 times their covalent radii and 0.7 Å of both atoms' shortest: Ra–O 8.6 per nm² at 2.77–3.33 Å", "structure": {"cell_A": [[7.119, 0.0, 0.0], [0.0, 13.089, 0.0], [0.0, 0.0, 44.8]], "symbols": "O O Sr Sr Si Si O O O O O O Sr Sr Si Si O O O O O O O O Si Si Sr Sr O O O O Sr Sr Si Si O O O O O O Sr Sr Si Si O O O O O O O O Si Si Sr Sr O O O O Sr Sr Si Si O O O O O O Sr Sr Si Si O O O O O O O O Si Si Sr Sr O O O O Sr Sr Si Si O O O O O O Sr Sr Si Si O O O O O O O O Si Si Sr Sr O O Ra Ra Ra Ra Ra Ra Ra Ra Ra Ra Ra Ra Ra Ra Ra Ra", "substrate_atoms": 120, "positions_from_the_learned_potential_A": [[2.65, 4.01, 7.09], [0.9, 10.55, 7.09], [1.97, 8.63, 8.08], [1.6, 2.08, 8.08], [3.2, 4.84, 8.31], [0.36, 11.38, 8.31], [5.82, 11.33, 8.54], [4.86, 4.78, 8.53], [6.6, 2.72, 8.78], [4.08, 9.27, 8.77], [2.85, 6.38, 8.64], [0.72, 12.92, 8.64], [5.45, 0.61, 9.66], [5.22, 7.15, 9.66], [4.81, 10.46, 9.52], [5.87, 3.92, 9.52], [0.96, 10.53, 9.67], [2.6, 3.99, 9.67], [0.64, 8.01, 10.26], [2.92, 1.47, 10.27], [4.05, 11.57, 10.39], [6.63, 5.03, 10.39], [4.9, 3.1, 10.63], [5.78, 9.64, 10.62], [0.3, 9.5, 10.78], [3.26, 2.95, 10.78], [1.66, 5.89, 11.09], [1.9, 12.43, 11.09], [6.48, 0.15, 11.75], [4.2, 6.7, 11.75], [0.67, 10.09, 12.21], [2.89, 3.55, 12.21], [5.4, 4.48, 12.8], [5.28, 11.02, 12.8], [6.82, 0.88, 13.12], [3.86, 7.42, 13.12], [2.21, 7.3, 13.31], [1.35, 0.75, 13.31], [3.1, 11.91, 13.46], [0.46, 5.36, 13.46], [6.44, 2.38, 13.5], [4.24, 8.92, 13.5], [1.78, 9.74, 14.34], [1.78, 3.2, 14.34], [1.19, 6.47, 14.34], [2.37, 13.02, 14.34], [4.5, 6.47, 14.34], [6.18, 13.02, 14.34], [4.24, 4.02, 15.18], [6.44, 10.56, 15.18], [0.46, 7.58, 15.22], [3.1, 1.03, 15.22], [1.35, 12.19, 15.37], [2.21, 5.64, 15.37], [3.86, 5.52, 15.56], [6.82, 12.07, 15.56], [5.28, 1.92, 15.88], [5.4, 8.46, 15.88], [2.9, 9.34, 16.5], [0.66, 2.79, 16.5], [4.22, 6.25, 16.93], [6.46, 12.8, 16.93], [1.84, 0.58, 17.55], [1.72, 7.13, 17.55], [3.26, 10.07, 17.87], [0.3, 3.52, 17.87], [5.77, 3.4, 18.06], [4.91, 9.95, 18.06], [6.66, 8.01, 18.21], [4.02, 1.47, 18.21], [2.88, 11.57, 18.25], [0.68, 5.03, 18.25], [5.34, 5.85, 19.09], [5.34, 12.39, 19.09], [4.75, 2.57, 19.09], [5.93, 9.12, 19.09], [0.94, 2.57, 19.09], [2.62, 9.12, 19.09], [0.68, 0.12, 19.93], [2.88, 6.67, 19.93], [4.02, 3.68, 19.97], [6.66, 10.23, 19.97], [4.91, 8.29, 20.13], [5.77, 1.75, 20.13], [0.3, 1.62, 20.31], [3.26, 8.17, 20.31], [1.74, 11.13, 20.55], [1.82, 4.58, 20.55], [6.45, 5.41, 21.28], [4.23, 11.96, 21.28], [0.64, 2.33, 21.7], [2.92, 8.88, 21.7], [5.48, 9.73, 22.27], [5.2, 3.18, 22.27], [6.82, 6.08, 22.67], [3.85, 12.63, 22.67], [2.22, 12.43, 22.86], [1.34, 5.89, 22.86], [3.05, 3.94, 23.22], [0.51, 10.48, 23.22], [6.51, 7.59, 23.11], [4.16, 1.04, 23.11], [1.7, 1.84, 23.76], [1.87, 8.39, 23.77], [1.27, 11.65, 23.98], [2.29, 5.11, 23.98], [4.54, 11.68, 23.85], [6.14, 5.14, 23.85], [4.27, 9.23, 24.65], [6.41, 2.68, 24.66], [0.5, 12.82, 24.74], [3.06, 6.27, 24.74], [1.26, 4.35, 25.06], [2.3, 10.9, 25.06], [3.96, 10.73, 25.09], [6.72, 4.19, 25.09], [5.16, 7.09, 25.34], [5.52, 0.55, 25.34], [4.65, 11.37, 26.39], [6.03, 4.84, 26.38], [0.02, 6.46, 37.71], [0.01, 10.63, 35.97], [3.56, 8.22, 34.7], [0.0, 5.93, 33.07], [0.02, 10.12, 31.55], [3.62, 7.88, 29.89], [0.02, 5.81, 28.78], [7.05, 10.26, 27.35], [3.58, 13.01, 37.71], [3.57, 4.09, 35.97], [0.0, 1.67, 34.7], [3.56, 12.47, 33.07], [3.55, 3.58, 31.55], [7.06, 1.34, 29.89], [3.54, 12.35, 28.78], [3.63, 3.72, 27.35]], "relaxed_positions_A": [[2.65, 4.01, 7.09], [0.9, 10.55, 7.09], [1.97, 8.63, 8.08], [1.6, 2.08, 8.08], [3.2, 4.84, 8.31], [0.36, 11.38, 8.31], [5.82, 11.33, 8.54], [4.86, 4.78, 8.53], [6.6, 2.72, 8.78], [4.08, 9.27, 8.77], [2.85, 6.38, 8.64], [0.72, 12.92, 8.64], [5.45, 0.61, 9.66], [5.22, 7.15, 9.66], [4.81, 10.46, 9.52], [5.87, 3.92, 9.52], [0.96, 10.53, 9.67], [2.6, 3.99, 9.67], [0.64, 8.01, 10.26], [2.92, 1.47, 10.27], [4.05, 11.57, 10.39], [6.63, 5.03, 10.39], [4.9, 3.1, 10.63], [5.78, 9.64, 10.62], [0.3, 9.5, 10.78], [3.26, 2.95, 10.78], [1.66, 5.89, 11.09], [1.9, 12.43, 11.09], [6.48, 0.15, 11.75], [4.2, 6.7, 11.75], [0.67, 10.09, 12.21], [2.89, 3.55, 12.21], [5.4, 4.48, 12.8], [5.28, 11.02, 12.8], [6.82, 0.88, 13.12], [3.86, 7.42, 13.12], [2.21, 7.3, 13.31], [1.35, 0.75, 13.31], [3.1, 11.91, 13.46], [0.46, 5.36, 13.46], [6.44, 2.38, 13.5], [4.24, 8.92, 13.5], [1.78, 9.74, 14.34], [1.78, 3.2, 14.34], [1.19, 6.47, 14.34], [2.37, 13.02, 14.34], [4.5, 6.47, 14.34], [6.18, 13.02, 14.34], [4.24, 4.02, 15.18], [6.44, 10.56, 15.18], [0.46, 7.58, 15.22], [3.1, 1.03, 15.22], [1.35, 12.19, 15.37], [2.21, 5.64, 15.37], [3.86, 5.52, 15.56], [6.82, 12.07, 15.56], [5.28, 1.92, 15.88], [5.4, 8.46, 15.88], [2.9, 9.34, 16.5], [0.66, 2.79, 16.5], [4.22, 6.25, 16.93], [6.46, 12.8, 16.93], [1.84, 0.58, 17.55], [1.72, 7.13, 17.55], [3.26, 10.07, 17.87], [0.3, 3.52, 17.87], [5.77, 3.4, 18.06], [4.91, 9.95, 18.06], [6.66, 8.01, 18.21], [4.02, 1.47, 18.21], [2.88, 11.57, 18.25], [0.68, 5.03, 18.25], [5.34, 5.85, 19.09], [5.34, 12.39, 19.09], [4.75, 2.57, 19.09], [5.93, 9.12, 19.09], [0.94, 2.57, 19.09], [2.62, 9.12, 19.09], [0.68, 0.12, 19.93], [2.88, 6.67, 19.93], [4.02, 3.68, 19.97], [6.66, 10.23, 19.97], [4.91, 8.29, 20.13], [5.77, 1.75, 20.13], [0.3, 1.62, 20.31], [3.26, 8.17, 20.31], [1.73, 11.11, 20.64], [1.83, 4.56, 20.64], [6.49, 5.46, 21.23], [4.19, 12.0, 21.23], [0.65, 2.35, 21.68], [2.91, 8.9, 21.68], [5.45, 9.79, 22.29], [5.23, 3.25, 22.29], [6.83, 6.17, 22.61], [3.85, 12.72, 22.61], [2.2, 12.58, 22.83], [1.36, 6.04, 22.83], [2.99, 4.02, 23.02], [0.57, 10.56, 23.02], [6.47, 7.68, 23.0], [4.21, 1.13, 23.0], [1.69, 1.9, 23.83], [1.87, 8.44, 23.83], [1.23, 11.73, 23.89], [2.33, 5.18, 23.89], [4.5, 11.77, 23.8], [6.18, 5.22, 23.81], [4.22, 9.32, 24.59], [6.46, 2.77, 24.59], [0.36, 12.81, 24.66], [3.2, 6.26, 24.65], [1.3, 4.44, 24.98], [2.26, 10.99, 24.98], [3.92, 10.82, 25.06], [6.76, 4.28, 25.06], [5.26, 7.25, 25.29], [5.42, 0.7, 25.29], [4.58, 11.46, 26.36], [6.1, 4.92, 26.36], [0.02, 6.77, 37.75], [0.01, 10.93, 36.02], [3.56, 8.52, 34.74], [0.0, 6.23, 33.11], [0.01, 10.53, 31.61], [3.59, 8.22, 30.12], [0.02, 5.99, 28.7], [7.11, 10.64, 27.16], [3.58, 13.31, 37.75], [3.57, 4.39, 36.02], [0.0, 1.98, 34.74], [3.56, 12.78, 33.11], [3.55, 3.99, 31.61], [7.09, 1.67, 30.12], [3.54, 12.54, 28.7], [3.57, 4.09, 27.16]], "largest_force_eV_per_A": 0.052}, "run_times": ["structure search with the learned potential PET-MAD and D3 (136 atoms): 436 s on 16 vCPUs (AMD EPYC).", "r²SCAN+rVV10 potentials and edges of a bulk crystal in our DFT code (30 atoms): 16 s on 16 vCPUs (AMD EPYC).", "HSE06 band edges of a bulk crystal in our DFT code (30 atoms): 9 s on 60 vCPUs (AMD EPYC).", "r²SCAN+rVV10 relaxation of a slab in our DFT code, 4 runs (16 to 136 atoms): 124 to 3,950 s each on 16 vCPUs (Intel Xeon).", "r²SCAN+rVV10 single point of a slab in our DFT code (136 atoms): 794 s on 60 vCPUs (Intel Xeon).", "r²SCAN+rVV10 relaxation of a slab in our DFT code (120 atoms): 108 s on 16 vCPUs (Intel Xeon).", "r²SCAN+rVV10 single point of a slab in our DFT code (120 atoms): 336 s on 16 vCPUs (Intel Xeon).", "r²SCAN+rVV10 single point of a slab in our DFT code (16 atoms): 247 s on 16 vCPUs (Intel Xeon)."]}